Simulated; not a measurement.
{"series": "Adsorption of B2H6 on rutile SnO₂(110)", "what_changes": "how the surface is ended", "about": "These values are gathered from the members' own records, and the series may have further members that aren't given here. A pair of members is compared in the methods that have both. The methods disagree on it if two put it in opposite orders, each by more than any stated margin, and it's otherwise too close to tell if one is within that margin. Signs are counted likewise. A percentage is null where the mean size is within the margin. Agreement between methods doesn't show that they're right.", "quantities": [{"quantity": "adsorption energy, in eV", "methods_and_checks": ["Plane-wave PAW DFT, with one adsorbate in a periodic slab's cell. A learned potential proposed the poses, r²SCAN+rVV10 relaxed the best, and the other functionals took its lowest structure, which they relaxed again on metals and left as it was elsewhere, so another form may be lower in them. Each value is for the lowest structure found in which the adsorbate stays whole, counted from the clean slab and the free adsorbate, and is negative for binding. A member that reacted in every start, or in effect in its lowest structure, is missing. Reactions weren't searched for and no barrier was calculated, so a member with no remark on a lower product may be only metastable too. Members can also differ in their cell, as each one's coverage shows, and unlike surfaces in their slab's thickness and in how fully they're ended."], "members": [{"member": "bare rutile SnO₂(110)", "note": "0.8 per nm²; H partly bonded to the surface's Sn at 2.24 Å; the search also met a lower product of a reaction, at -3.75 eV in r²SCAN+rVV10; that product may have a partly filled band, so its energy may depend more than usual on the coverage; its class is unchecked against measurements; its own record has a doubt", "r²SCAN+rVV10": -0.85, "rev-vdW-DF2": -0.69, "RPBE-D3": -0.58, "HSE06-D3": -0.83, "ωB97M-V": -0.86}, {"member": "fluorinated rutile SnO₂(110), with 4.7 terminal F and 4.7 bridging F per nm²", "note": "0.8 per nm²; no bond to the surface; the search also met a lower product of a reaction, at -1.20 eV in r²SCAN+rVV10; that product may have a partly filled band, so its energy may depend more than usual on the coverage; its class is unchecked against measurements; its own record has a doubt", "r²SCAN+rVV10": -0.28, "rev-vdW-DF2": -0.25, "RPBE-D3": -0.24, "HSE06-D3": -0.31, "ωB97M-V": -0.3}, {"member": "hydroxylated rutile SnO₂(110), with 4.7 terminal OH and 4.7 bridging OH per nm²", "note": "0.8 per nm²; no bond to the surface; its class is unchecked against measurements; its own record has a doubt", "r²SCAN+rVV10": -0.3, "rev-vdW-DF2": -0.27, "RPBE-D3": -0.29, "HSE06-D3": -0.33, "ωB97M-V": -0.31}], "agreement": {"margin": 0.05, "all methods": {"on_each_member's_sign": {"agree": 3, "disagree": 0}, "on_each_pair's_order": {"agree": 2, "disagree": 0, "too_close_to_tell": 1}}, "rev-vdW-DF2 against r²SCAN+rVV10": {"on_each_member's_sign": {"agree": 3, "disagree": 0}, "on_each_pair's_order": {"agree": 2, "disagree": 0, "too_close_to_tell": 1}, "mean_difference": 0.0733, "mean_absolute_difference_as_percent_of_the_mean_size": 15.4, "mean_absolute_difference_in_changes_between_members_as_percent_of_their_mean_size": 22.8}, "RPBE-D3 against r²SCAN+rVV10": {"on_each_member's_sign": {"agree": 3, "disagree": 0}, "on_each_pair's_order": {"agree": 2, "disagree": 0, "too_close_to_tell": 1}, "mean_difference": 0.107, "mean_absolute_difference_as_percent_of_the_mean_size": 22.4, "mean_absolute_difference_in_changes_between_members_as_percent_of_their_mean_size": 45.6}, "HSE06-D3 against r²SCAN+rVV10": {"on_each_member's_sign": {"agree": 3, "disagree": 0}, "on_each_pair's_order": {"agree": 2, "disagree": 0, "too_close_to_tell": 1}, "mean_difference": -0.0133, "mean_absolute_difference_as_percent_of_the_mean_size": 5.6, "mean_absolute_difference_in_changes_between_members_as_percent_of_their_mean_size": 8.8}, "ωB97M-V against r²SCAN+rVV10": {"on_each_member's_sign": {"agree": 3, "disagree": 0}, "on_each_pair's_order": {"agree": 2, "disagree": 0, "too_close_to_tell": 1}, "mean_difference": -0.0133, "mean_absolute_difference_as_percent_of_the_mean_size": 2.8, "mean_absolute_difference_in_changes_between_members_as_percent_of_their_mean_size": 1.8}}}]}